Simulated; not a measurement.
{"property": "the binding of an adsorbed atom to a step, and its effect on the step's energy", "crystal": "hcp Ru", "terrace": "(0001)", "step": "the A step (close-packed, with a square microfacet)", "guest": "F", "series": ["Adsorbed atoms at the A step (close-packed, with a square microfacet) on Ru(0001), by the guest", "F adsorbed at steps, by the surface and its step"], "method": "Plane-wave PAW DFT in VASP 6.6.1, in r²SCAN+rVV10, PBEsol and RPBE, with the datasets F and Ru (made for PBE), a cutoff of 400 eV and 0.3 eV of first-order Methfessel–Paxton smearing, from which the energies are extrapolated to none. In rVV10, b is 11.95. PBEsol relaxed the atoms, keeping their symmetry, until no force passed 0.019 eV/Å, with rough real-space projectors and 5 k-points in the whole zone. Each method's energy is a single point on that structure, stretched to the method's own bulk lattice, on 9 k-points in PBEsol and as dense a mesh in the others. The runs have no spin. There is no spin–orbit, zero-point or thermal term. No reconstruction was tried, though some real faces and edges have one. The slab is a (01-19) vicinal face of 138 atoms, about 5 layers thick with its lowest 69 atoms held, whose terraces are 10.5 Å wide on average, between A and B steps in turn. It has one guest in each 8.1 Å along the steps. All sites share that cell and k-mesh, and the single points have a dipole correction.", "definitions": "The guest was relaxed from 4 hollow, bridge and top sites in the terrace's middle, and from 7 at the step: the hollows beside its edge or its foot, which is the lower terrace's first bare row, and the edge's bridges and tops. Of those starts, 3 were stopped after at most 15 steps, while still moving and over 0.5 eV above the lowest at the same place. Starts that ended alike are listed once, and one that slid to a repeat of a terrace's site nearer to a step is left out, though it can lie lower. Up to three sites at each place, within 0.15 eV of its lowest, then had each method's single point. No vibrations were calculated, so some sites may be saddles. Sites under the surface, at kinks or in place of a host's atom weren't tried, and may lie lower. The binding is the lowest energy in the terrace's middle less the lowest at the step, so a positive one means that the guest gathers at steps. The ratio of occupancies is the Boltzmann factor of that alone, for dilute guests in equilibrium. The change in the step's energy is for moving one guest from the terraces to each 8.1 Å of step. Distances are PBEsol's, with the edge and the terrace's plane taken at the unrelaxed sites, and neighbours' coordinates are along the step, across it towards the lower terrace, and up from the terrace. A change in the work function is from the clean slab's, is converged only to about 0.04 eV, and is left out where a run's density hadn't settled enough for that.", "known_errors": "This method missed our check against 30 observations of whether a guest gathers at steps, which asked it to beat always guessing steps. The sign of r²SCAN+rVV10's binding was right in 27 of the 29 that it was run on, and PBEsol's and RPBE's in 28 of 30, exactly as many as by that guess. Every wrong sign was that of a binding within about 0.06 eV of zero, and r²SCAN+rVV10's for Fe in Pt compared unlike magnetic states. The test is weak: only two of the observed guests stay on terraces, several were seen as rows and not as single atoms, and it doesn't test the binding's size. Those counts are for our usual k-mesh. On a denser one, r²SCAN+rVV10's binding of S on Cu(100) goes from just under zero to 0.02 eV, which makes that sign wrong too. The cell's size is the largest numerical error that we found. In PBEsol tests of guests on Cu, Mo and Ru, terraces about 1.5 times as wide moved the binding by 0.01 to 0.12 eV, which is 5 to 40% of those over 0.1 eV. From five to seven layers, that of Cu in Mo ranged from 0.30 to 0.35 eV. From five to eight, that of In in Cu fell from 0.13 to 0.09 eV, though on a denser k-mesh only from 0.11 to 0.10. Denser meshes moved four guests' bindings by at most 0.02 eV (17%), but that of S on a thinner slab of Cu(100) from 0.03 to 0.06 eV. For 40 guests on Cu and Ag that we chose for their sensitivity to the mesh, one 1.4 times as dense each way as our usual one moved the bindings by a median of 0.03 eV and by at most 0.05 eV, and those over 0.1 eV by 4 to 30%. On Al, a mesh 1.7 times as dense each way as our usual one moved them by up to 0.05 eV, which took that of Ag from 0.25 to 0.20 eV (20%). Relaxing in each method moved those of In and O on Cu, which have no spin, by under 0.01 eV (5%). In r²SCAN+rVV10 it lowered that of Mo in Cu, whose moment differs between methods, by 0.03 eV (19%). Randomly moved starts found no lower site in four cases.", "binding_to_the_step_eV": {"r²SCAN+rVV10": 0.53, "PBEsol": 0.54, "RPBE": 0.56}, "agreement": "The methods agree on its sign, and their range is 7% of their mean.", "lowest_at_the_step": {"r²SCAN+rVV10": "site 4", "PBEsol": "site 4", "RPBE": "site 4"}, "check_of_the_k_mesh": "On the relaxations' mesh, which is about 1.5 times as coarse each way, PBEsol's binding changes by +15 meV (3%), and its energies relative to the terrace by up to 15 meV. The values' own mesh usually errs by much less.", "log10_of_the_ratio_of_the_best_step_site's_occupancy_to_the_best_terrace_site's": {"25 °C": {"r²SCAN+rVV10": 8.9, "PBEsol": 9.2, "RPBE": 9.5}, "200 °C": {"r²SCAN+rVV10": 5.6, "PBEsol": 5.8, "RPBE": 6.0}, "400 °C": {"r²SCAN+rVV10": 3.9, "PBEsol": 4.1, "RPBE": 4.2}}, "change_in_the_step's_energy_at_this_coverage_meV_per_ang": {"r²SCAN+rVV10": -65, "PBEsol": -68, "RPBE": -69}, "clean_A_and_B_steps_mean_energy_from_thicker_slabs_meV_per_ang": {"r²SCAN+rVV10": 229, "PBEsol": 230, "RPBE": 187}, "sites": [{"site": 1, "place": "on the terrace, in an fcc hollow", "nearest_atoms": "3 Ru of the terrace at 2.23 to 2.27 Å", "above_the_terrace's_plane_ang": 1.57, "energy_relative_to_the_lowest_on_the_terrace_eV": {"r²SCAN+rVV10": 0.0, "PBEsol": 0.0, "RPBE": 0.0}, "neighbours_from_the_guest_ang": ["Ru -1.34 0.72 -1.63", "Ru 1.34 0.72 -1.63", "Ru 0.00 -1.58 -1.63"]}, {"site": 2, "place": "on the terrace, in an hcp hollow", "nearest_atoms": "3 Ru of the terrace at 2.20 to 2.33 Å", "above_the_terrace's_plane_ang": 1.58, "energy_relative_to_the_lowest_on_the_terrace_eV": {"r²SCAN+rVV10": 0.11, "PBEsol": 0.12, "RPBE": 0.11}}, {"site": 3, "place": "on the terrace", "nearest_atoms": "1 Ru of the terrace at 1.93 Å", "above_the_terrace's_plane_ang": 1.89, "energy_above_this_place's_lowest_in_the_relaxations_eV": {"PBEsol": 0.2}}, {"site": 4, "place": "at the step", "nearest_atoms": "2 Ru of the edge at 2.09 Å", "beyond_the_edge_ang": 0.66, "above_the_edge_ang": 1.36, "energy_relative_to_the_lowest_on_the_terrace_eV": {"r²SCAN+rVV10": -0.53, "PBEsol": -0.54, "RPBE": -0.56}, "change_in_the_work_function_eV": {"PBEsol": 0.19}, "neighbours_from_the_guest_ang": ["Ru 1.32 -0.79 -1.42", "Ru -1.32 -0.79 -1.42"]}, {"site": 5, "place": "at the step", "nearest_atoms": "1 Ru of the edge at 1.89 Å", "beyond_the_edge_ang": 0.91, "above_the_edge_ang": 1.55, "energy_above_this_place's_lowest_in_the_relaxations_eV": {"PBEsol": 0.2}}, {"site": 6, "place": "at the step, in an fcc hollow", "nearest_atoms": "2 Ru of the terrace at 2.22 Å and 1 Ru of the foot at 2.30 Å", "beyond_the_edge_ang": 3.24, "above_the_edge_ang": -0.52, "energy_above_this_place's_lowest_in_the_relaxations_eV": {"PBEsol": 0.72}}], "clean_slab_in_PBEsol": {"work_function_eV": 4.86, "atom_of_the_terrace": {"neighbours_within_3.1_ang": 9, "filled_d_states'_centre_relative_to_the_Fermi_level_eV": -2.71}, "atom_of_the_foot": {"neighbours_within_3.1_ang": 10, "filled_d_states'_centre_relative_to_the_Fermi_level_eV": -2.84}, "atom_of_the_edge": {"neighbours_within_3.1_ang": 7, "filled_d_states'_centre_relative_to_the_Fermi_level_eV": -2.55}}, "bulk_lattices_ang": {"r²SCAN+rVV10": {"a": 2.701, "c": 4.253}, "PBEsol": {"a": 2.687, "c": 4.235}, "RPBE": {"a": 2.728, "c": 4.299}}, "run_times": ["r²SCAN+rVV10 fit of a bulk lattice, in VASP (2 atoms): 517 s on 16 vCPUs (AMD EPYC).", "PBEsol fit of a bulk lattice, in VASP (2 atoms): 189 s on 16 vCPUs (AMD EPYC).", "RPBE fit of a bulk lattice, in VASP (2 atoms): 158 s on 16 vCPUs (AMD EPYC).", "PBEsol relaxation of a slab, in VASP, 13 runs (46 to 139 atoms): 730 to 7,151 s each on 32 vCPUs (AMD EPYC).", "PBEsol relaxation of a slab, in VASP, which ended unfinished, 17 runs (139 atoms): 3,744 to 7,337 s each on 32 vCPUs (AMD EPYC, Intel Xeon).", "PBEsol single point of a slab, in VASP, 6 runs (138 to 139 atoms): 1,924 to 4,052 s each on 32 vCPUs (AMD EPYC).", "r²SCAN+rVV10 single point of a slab, in VASP, 4 runs (139 atoms): 3,658 to 3,942 s each on 32 vCPUs (AMD EPYC).", "RPBE single point of a slab, in VASP, 4 runs (139 atoms): 1,388 to 4,928 s each on 32 vCPUs (AMD EPYC, Intel Xeon)."]}